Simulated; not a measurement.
{"formula": "FrBaPS4", "space_group": "Pnma", "property": "Bader charges", "method": {"name": "r²SCAN+rVV10, with Bader's analysis of the density", "program": "our DFT code", "known_error": "In our tests on over 100 crystals, our DFT code's and VASP's mean charges of an element differed by 0.01 e in the median, and by about 0.3 e at most, in perchlorates, where our DFT code's match a calculation with all the electrons."}, "notes": ["A Bader charge is not an oxidation state: in a salt it's usually smaller, and in an alloy it also counts how the atoms share the space.", "Our own script averages the atoms' charges, and gives any maximum of the density on a bond between two like atoms of a non-metal or metalloid to those atoms.", "The values leave out spin–orbit coupling.", "The remaining notes are on the crystal's structure and ground state.", "Nearly all the compounds of Fr from which the hull is built are copies of like elements' compounds, so a missing competing phase is likelier than usual.", "The gap in r²SCAN+rVV10 is typically 20 to 30% too narrow, by our tests."], "values": {"mean_charges_e": {"Fr": 0.84, "Ba": 1.53, "P": 1.61, "S": -0.99}, "mean_basin_volumes_Å3": {"Fr": 40.0, "Ba": 26.8, "P": 9.8, "S": 31.2}}, "structure": {"cell": {"a": 11.704, "b": 6.852, "c": 10.054}, "sites": [["Fr", "4c", 0.0645, 0.25, 0.1333], ["Ba", "4c", 0.152, 0.25, 0.5958], ["P", "4c", 0.3252, 0.25, 0.8808], ["S", "4c", 0.4107, 0.25, 0.0584], ["S", "4c", 0.433, 0.25, 0.7207], ["S", "8d", 0.2261, 0.0052, 0.8663]], "relaxed_in": "r²SCAN+rVV10", "starting_structure": "a guess, made by putting other elements into another crystal's structure, with its cell estimated from like compounds, by learned potentials and a fit to DFT's volumes"}, "ground_state": {"method": "r²SCAN+rVV10", "program": "our DFT code", "energy_above_hull_meV_per_atom": 0, "magnetic_order": "none"}, "run_times": {"this_property": ["Our DFT code, r²SCAN+rVV10 single point with Bader charges (28 atoms, 54 k-points): 16 s on 16 vCPUs (AMD EPYC)."]}}